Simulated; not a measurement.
{"formula": "La8GeSe7", "space_group": "Fm-3m", "property": "Bader charges", "method": {"name": "r²SCAN+rVV10, with Bader's analysis of the density", "program": "our DFT code", "known_error": "In our tests on over 100 crystals, our DFT code's and VASP's mean charges of an element differed by 0.01 e in the median, and by about 0.3 e at most, in perchlorates, where our DFT code's match a calculation with all the electrons."}, "notes": ["A Bader charge is not an oxidation state: in a salt it's usually smaller, and in an alloy it also counts how the atoms share the space.", "Our own script averages the atoms' charges, and gives any maximum of the density on a bond between two like atoms of a non-metal or metalloid to those atoms.", "Electrons between the atoms, as in an electride, count as an atom's unless the density has a maximum there."], "values": {"mean_charges_e": {"La": 1.56, "Ge": -1.95, "Se": -1.5}, "mean_basin_volumes_Å3": {"La": 23.5, "Ge": 35.4, "Se": 33.1}}, "structure": {"cell": {"a": 12.213}, "sites": [["La", "8c", 0.25, 0.25, 0.25], ["La", "24e", 0.2461, 0, 0], ["Ge", "4a", 0, 0, 0], ["Se", "4b", 0.5, 0.5, 0.5], ["Se", "24d", 0, 0.25, 0.25]], "relaxed_in": "r²SCAN+rVV10", "starting_structure": "a guess, made by putting other elements into another crystal's structure, and relaxing or resizing it with learned potentials"}, "ground_state": {"method": "r²SCAN+rVV10", "program": "our DFT code", "energy_above_hull_meV_per_atom": 1, "magnetic_order": "none"}, "run_times": {"this_property": ["Our DFT code, r²SCAN+rVV10 single point with Bader charges (16 atoms, 8×8×8 k-mesh): 20 s on 16 vCPUs (AMD EPYC)."]}}